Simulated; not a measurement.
{"series": "Adsorption of SiCl4 on rutile SnO₂(110)", "what_changes": "how the surface is ended", "about": "These values are gathered from the members' own records, and the series may have further members that aren't given here. A pair of members is compared in the methods that have both. The methods disagree on it if two put it in opposite orders, each by more than any stated margin, and it's otherwise too close to tell if one is within that margin. Signs are counted likewise. A percentage is null where the mean size is within the margin. Agreement between methods doesn't show that they're right.", "quantities": [{"quantity": "adsorption energy, in eV", "methods_and_checks": ["Plane-wave PAW DFT, with one adsorbate in a periodic slab's cell. A learned potential proposed the poses, r²SCAN+rVV10 relaxed the best, and the other functionals took its lowest structure, which they relaxed again on metals and left as it was elsewhere, so another form may be lower in them. Each value is for the lowest structure found in which the adsorbate stays whole, counted from the clean slab and the free adsorbate, and is negative for binding. A member that reacted in every start, or in effect in its lowest structure, is missing. Reactions weren't searched for and no barrier was calculated, so a member with no remark on a lower product may be only metastable too. Members can also differ in their cell, as each one's coverage shows, and unlike surfaces in their slab's thickness and in how fully they're ended."], "members": [{"member": "bare rutile SnO₂(110)", "note": "0.8 per nm²; Cl partly bonded to the surface's Sn at 2.91 Å; the search also met a lower product of a reaction, at -2.90 eV in r²SCAN+rVV10; its class is unchecked against measurements", "r²SCAN+rVV10": -0.92, "rev-vdW-DF2": -0.7, "RPBE-D3": -0.58, "HSE06-D3": -1.03, "ωB97M-V": -1.01}, {"member": "fluorinated rutile SnO₂(110), with 4.7 terminal F and 4.7 bridging F per nm²", "note": "0.8 per nm²; no bond to the surface; the search also met a lower product of a reaction, at -1.22 eV in r²SCAN+rVV10; its class is unchecked against measurements", "r²SCAN+rVV10": -0.45, "rev-vdW-DF2": -0.35, "RPBE-D3": -0.35, "HSE06-D3": -0.53, "ωB97M-V": -0.46}, {"member": "hydroxylated rutile SnO₂(110), with 4.7 terminal OH and 4.7 bridging OH per nm²", "note": "0.8 per nm²; hydrogen-bonded; its class is unchecked against measurements", "r²SCAN+rVV10": -0.46, "rev-vdW-DF2": -0.37, "RPBE-D3": -0.4, "HSE06-D3": -0.56, "ωB97M-V": -0.49}], "agreement": {"margin": 0.05, "all methods": {"on_each_member's_sign": {"agree": 3, "disagree": 0}, "on_each_pair's_order": {"agree": 2, "disagree": 0, "too_close_to_tell": 1}}, "rev-vdW-DF2 against r²SCAN+rVV10": {"on_each_member's_sign": {"agree": 3, "disagree": 0}, "on_each_pair's_order": {"agree": 2, "disagree": 0, "too_close_to_tell": 1}, "mean_difference": 0.137, "mean_absolute_difference_as_percent_of_the_mean_size": 22.4, "mean_absolute_difference_in_changes_between_members_as_percent_of_their_mean_size": 27.7}, "RPBE-D3 against r²SCAN+rVV10": {"on_each_member's_sign": {"agree": 3, "disagree": 0}, "on_each_pair's_order": {"agree": 2, "disagree": 0, "too_close_to_tell": 1}, "mean_difference": 0.167, "mean_absolute_difference_as_percent_of_the_mean_size": 27.3, "mean_absolute_difference_in_changes_between_members_as_percent_of_their_mean_size": 59.6}, "HSE06-D3 against r²SCAN+rVV10": {"on_each_member's_sign": {"agree": 3, "disagree": 0}, "on_each_pair's_order": {"agree": 2, "disagree": 0, "too_close_to_tell": 1}, "mean_difference": -0.0967, "mean_absolute_difference_as_percent_of_the_mean_size": 15.8, "mean_absolute_difference_in_changes_between_members_as_percent_of_their_mean_size": 6.4}, "ωB97M-V against r²SCAN+rVV10": {"on_each_member's_sign": {"agree": 3, "disagree": 0}, "on_each_pair's_order": {"agree": 2, "disagree": 0, "too_close_to_tell": 1}, "mean_difference": -0.0433, "mean_absolute_difference_as_percent_of_the_mean_size": 7.1, "mean_absolute_difference_in_changes_between_members_as_percent_of_their_mean_size": 17.0}}}]}